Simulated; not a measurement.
{"formula": "Sr6Cr9O2S22", "space_group": "R-3", "property": "magnetic ground state among collinear orders", "method": {"name": "r²SCAN", "program": "dft", "known_error": "On metals of V to Ni other than oxides and halides in our tests, it told rightly whether a magnet has a net moment or is an antiferromagnet in 82 of 96, made strong magnets' net moments 14% too large on average, and gave moments to 13 of 22 that have no magnetic order. Its competing phases and elements may have used any of our builds. Put on one zero, their energies agreed within 0.13 meV per atom in nine of ten, but about one magnetic run in fifty ended in another state."}, "notes": ["The moments are spins alone, and a site's is that within a sphere whose radius is about 0.4 of its atom's shortest bond.", "A label such as Cr1 counts that element's sites, in the structure's order.", "The polarisation is averaged over about 0.1 eV.", "In our tests r²SCAN made most magnetic metals' net moments too large, a few by over half. A weak moment can be several times too large, and even a large one may not be real.", "Without a U, r²SCAN can turn an insulating sulfide or selenide with moments into a metal, as r²SCAN did GaV₄S₈ in our tests, though most such metals had no gap in HSE06 either."], "caution": "Some of these results are doubtful; see the notes after them.", "structure": {"cell": {"a": 8.997, "c": 34.511}, "sites": [["Sr", "18f", 0.0285, 0.4011, 0.8887], ["Cr", "3a", 0, 0, 0], ["Cr", "6c", 0, 0, 0.1542], ["Cr", "18f", 0.0473, 0.8165, 0.6656], ["O", "6c", 0, 0, 0.2034], ["S", "6c", 0, 0, 0.3754], ["S", "6c", 0, 0, 0.4698], ["S", "18f", 0.0176, 0.2317, 0.1339], ["S", "18f", 0.0469, 0.8081, 0.2941], ["S", "18f", 0.0446, 0.8057, 0.0377]], "relaxed_in": "r²SCAN", "starting_structure": "a guess, made by putting other elements into another crystal's structure, and relaxing or resizing it with learned potentials"}, "values": {"magnetic_order": "ferromagnetic", "kind_of_order_is_decided_in_this_method": false, "net_moment_μB_per_formula_unit": 20.0, "magnetisation_T": 0.29, "site_moments_μB": {"Cr1": 2.58, "Cr2": 0.95, "Cr3": 2.63, "S1": -0.18, "S2": -0.05, "S3": -0.04, "S4": -0.14, "S5": -0.15}, "spin_polarisation_at_fermi_level_percent": 98, "whole_band_gap_of_the_insulating_spin_eV": 1.48, "list_of_orders": [{"order": "parallel spins", "energy_meV_per_magnetic_atom": 0}, {"order": "spins opposed in none of the Cr3–Cr3 pairs at 3.29 Å, all of the Cr2–Cr2 pairs at 5.27 Å and none of the Cr1–Cr2 pairs at 5.32 Å", "energy_meV_per_magnetic_atom": 4.7}, {"order": "parallel spins on Cr1 and Cr3 with Cr2 opposed", "energy_meV_per_magnetic_atom": 11.3}]}, "ground_state": {"method": "r²SCAN", "program": "dft", "energy_above_hull_meV_per_atom": 53}, "notes_on_the_results": {"notes": ["By their coarse meshes of k-points, the list's energies can be several meV off.", "The magnetic order is undecided, since the lowest states are too close to rank with confidence. One of them has opposed spins and no net moment, and the values are for another.", "This is the lowest state found from 26 collinear starts. The list's distances and energies, per Cr, are from rougher runs with fewer k-points, on the structure relaxed from parallel spins. With the two compared states relaxed and with the full k-points, the best other state (spins opposed in 2/3 of the Cr3–Cr3 pairs at 3.29 Å, 1/3 of Cr2–Cr2 at 5.27 Å and none of Cr1–Cr2 at 5.32 Å) lies 3.3 meV per Cr higher. The list leaves out further states, from +13.1 up.", "The Cr ions lie on a symmetry axis and, by a rough count from the net moment, may have their d level partly filled. Uniform strains that split it led to no clearly lower state, but no run started from a Jahn–Teller distortion that alternates from ion to ion. So r²SCAN could have missed a gap that needs such a distortion, or an order of the orbitals or charges.", "The ground state's Fermi level lies about 0.3 eV below a gap of about 1.0 eV, with 5 holes between them for every 39 atoms. It is a half-metal, with its gap in the minority spin."]}}